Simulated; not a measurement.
{"formula": "Ag2CdO4", "space_group": "I4_1/a", "property": "lattice thermal conductivity", "of": {"temperature_K": 300}, "method": {"name": "the phonons' Boltzmann equation with three-phonon, four-phonon and isotope scattering, and wave-like tunnelling between branches, on forces from r²SCAN", "program": "The DFT code, phono3py 4.13 and FourPhonon 1.3, with our own scripts for the force constants", "known_error": "In our test of r²SCAN near 300 K on 44 crystals that are bonded in three dimensions, it lay typically 13% above single crystals' measured values and 50% above polycrystals', and one in ten was off by a factor of 2."}, "notes": ["The crystal is taken as perfectly ordered, and any mixing of its elements on one kind of site, as in a solid solution, would usually lower the conductivity, and greatly if their masses differ widely.", "The conductivity is a mean over directions, for the perfect lattice as it is at 0 K, whether or not that survives to this temperature.", "The force constants were fitted to the forces in 100 randomly displaced supercells, with Born charges found by perturbation theory with r²SCAN.", "The strongest bonds set the cubic forces' share, which says little of a loosely held atom.", "The carriers' medians are weighted by the heat that each mode carries, and that of the free path needn't be the product of the other two. These medians follow whichever modes still carry the heat, so more scattering can raise them.", "Branches are counted from the lowest at each wavevector.", "The phonons' mesh has 490 wavevectors, and a listed mode's share of the heat is that of all its equivalent wavevectors together. The modes nearest Γ also stand for the longer waves that the mesh misses, so their shares, and those of the lowest frequencies, depend on the mesh.", "Tunnelling between branches is in the conductivity, and is left out of the shares of the heat and of the medians.", "The grains' walls are taken to scatter every phonon.", "Wavevectors q are in the reciprocal axes of the conventional cell.", "The remaining notes are on the crystal's structure and ground state.", "The gap of an oxide of Zn, Cd, In or tetravalent Sn in r²SCAN is often half the real one."], "values": {"conductivity_W_per_m_K": 6.5, "conductivity_by_axis_W_per_m_K": {"a": 6.6, "b": 6.6, "c": 6.2}, "isotopically_pure_conductivity_W_per_m_K": 6.6, "conductivity_in_100_nm_grains_W_per_m_K": 4.5, "frequency_below_which_heat_is_carried_in_100_nm_grains_cm-1": {"50%": 71, "90%": 230}, "percent_of_heat_by_the_lowest_three_branches_in_100_nm_grains": 62, "lattice_thermal_diffusivity_mm2_per_s": 2.4, "isochoric_heat_capacity_MJ_per_m3_K": 2.68, "heat_carriers": {"median_free_path_nm": 33, "median_speed_km_per_s": 2.4, "median_lifetime_ps": 12, "percent_of_heat_capacity_that_carries_half_the_heat": 1.2}, "frequency_below_which_heat_is_carried_cm-1": {"50%": 57, "90%": 164}, "percent_of_heat_by_frequency_cm-1": {"0 to 50": 41, "50 to 100": 35, "100 to 150": 13, "150 to 200": 3, "200 to 250": 2, "250 to 300": 1, "300 to 350": 1, "over 350": 4}, "percent_of_heat_by_branch": {"1": 30, "2": 22, "3": 21, "4": 1, "5": 1, "6": 3, "7 to 42": 21}, "modes_that_carry_the_most_heat": [{"branch": 3, "at": "q = (1/7, 0, 0)", "equivalent_wavevectors": 4, "frequency_cm-1": 40, "speed_km_per_s": 4.8, "lifetime_ps": 34, "percent_of_heat": 5.1}, {"branch": 3, "at": "q = (1/7, 0, 1/5)", "equivalent_wavevectors": 8, "frequency_cm-1": 52, "speed_km_per_s": 4.7, "lifetime_ps": 17, "percent_of_heat": 3.7}, {"branch": 2, "at": "q = (1/7, 0, 0)", "equivalent_wavevectors": 4, "frequency_cm-1": 20, "speed_km_per_s": 2.5, "lifetime_ps": 93, "percent_of_heat": 3.6}, {"branch": 1, "at": "q = (1/7, 0, 1/5)", "equivalent_wavevectors": 8, "frequency_cm-1": 24, "speed_km_per_s": 2.5, "lifetime_ps": 40, "percent_of_heat": 2.4}, {"branch": 1, "at": "q = (1/7, 1/7, 1/5)", "equivalent_wavevectors": 8, "frequency_cm-1": 32, "speed_km_per_s": 2.6, "lifetime_ps": 38, "percent_of_heat": 2.3}, {"branch": 1, "at": "q = (1/7, 0, 0)", "equivalent_wavevectors": 4, "frequency_cm-1": 18, "speed_km_per_s": 2.7, "lifetime_ps": 44, "percent_of_heat": 2.0}, {"branch": 3, "at": "q = (1/7, 1/7, 1/5)", "equivalent_wavevectors": 8, "frequency_cm-1": 63, "speed_km_per_s": 4.4, "lifetime_ps": 11, "percent_of_heat": 2.0}, {"branch": 2, "at": "q = (1/7, 1/7, 0)", "equivalent_wavevectors": 4, "frequency_cm-1": 28, "speed_km_per_s": 2.9, "lifetime_ps": 41, "percent_of_heat": 1.8}], "heat_capacity_weighted_anharmonic_linewidth_percent_of_frequency": 1.6, "cubic_forces_at_classical_thermal_displacements_percent_of_harmonic": 15, "four_phonon_percent_of_heat_carrying_phonons_scattering": 9, "tunnelling_percent_of_conductivity": 5}, "structure": {"origin_choice": 2, "cell": {"a": 5.874, "c": 10.033}, "sites": [["Ag", "8c", 0, 0, 0], ["Cd", "4b", 0, 0.25, 0.625], ["O", "16f", 0.1541, 0.0503, 0.8245]], "relaxed_in": "r²SCAN", "starting_structure": "a guess, made by putting other elements into another crystal's structure, and relaxing or resizing it with learned potentials"}, "ground_state": {"method": "r²SCAN", "program": "dft", "energy_above_hull_meV_per_atom": 0, "magnetic_order": "none"}, "notes_on_the_results": {"notes": ["The conductivity would be 10% higher without four-phonon scattering, and 1% lower in the relaxation-time approximation.", "Our own correction for the longest sound waves, which phono3py's mesh samples poorly, gives 12% of the conductivity.", "Tunnelling isn't calculated again for the mean values without four-phonon scattering, with one isotope of each element and in grains, but is held at 0.32 W/(m K).", "By the fitted force constants, the lowest optical mode at Γ is 93 cm⁻¹, moving the atoms mostly along c, with 69% of its kinetic energy on Cd and 26% on Ag; and the lowest mode of the waves that double the cell, at the zone-boundary point q = (0, 0, 1), is 64 cm⁻¹, moving the atoms mostly perpendicular to c, with 50% of its kinetic energy on Ag, 31% on Cd and 19% on O.", "A separate calculation of its harmonic spectrum, by frozen waves, found no imaginary mode at its own wavevectors."]}, "run_times": {"this_property": ["Drawing of randomly displaced supercells: 2 s on 4 vCPUs (AMD EPYC).", "r²SCAN single point, 94 runs: from 11 s (56 atoms, 2×2×2 k-mesh) to 33 s (70 atoms, 16 k-points) on 16 vCPUs (AMD EPYC), summing to 28 min.", "r²SCAN single point, 10 runs (42 atoms, 12 k-points): 20 to 29 s each on 4 vCPUs (AMD EPYC), summing to 4.1 min.", "r²SCAN DFPT permittivity and Born charges with their ground state (14 atoms, 128 k-points, further k-points of its own for the field's response): 15 s on 16 vCPUs (AMD EPYC).", "phono3py and FourPhonon, phonon Boltzmann transport with three-phonon scattering and randomly sampled four-phonon processes, after a fit of force constants to given forces (14 atoms, 490 three-phonon q-points): 3.6 min on 16 vCPUs (Intel Xeon).", "Together these used 8.7 vCPU-hours."]}}